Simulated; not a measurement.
{"material": "Imm2 Cu₂GeTe₃(101) on P-3m1 GeSb₄Te₇(0001)", "family": "metals on semiconductors and insulators", "design": {"substrate": "GeSb4Te7", "film": "Cu2GeTe3", "fit": 1}, "method": "Our DFT code. r²SCAN+rVV10 with PAW at 480 eV and a dipole correction, on two stoichiometric slabs that meet at one interface, in vacuum. A metal's slab is about 12 Å thick, and another's about 18 to 22 Å, or less in the densest crystals. The learned potential PET-MAD, with D3, thins the strained film, relaxes each slab's far face, and searches the placings of a few stored endings. It moves a magnetic metal, and some other magnets, only as a whole, and those thin as a usual metal does. For up to three pairs of endings, DFT then relaxes up to 6 Å on each side of the interface, with the rest of the film rigid, and the same atoms of each slab alone. The values are those of the pair with the highest work of separation less the cost of its two cuts, which is the potential's less what the bare slabs gain in DFT. Band edges are the unstrained bulk crystals' in HSE06, plus spin–orbit shifts from r²SCAN in VASP where an element is as heavy as Cu (in a magnet, only with Se, Br, Te or I). They are lined up by the atoms' potentials in each slab's middle, and followed to the interface along any field there. Where a metal's carriers enter r²SCAN's own bands, they are read just behind the relaxed atoms. The crystals were relaxed once beforehand in VASP's r²SCAN+rVV10, and PET-MAD ranked their faces.", "check_against_measurements": {"summary": "The barriers were compared with published measurements on 249 pairs, whatever face was measured and with a pair's two barriers related by its measured gap, and were 0.45 eV off for electrons and 0.53 for holes (root mean square), with the largest misses on wide gaps. Their differences between two substrates under one metal beat predicting none, though for electrons only narrowly without the gaps of over 5 eV, but those between two metals on one substrate didn't: they were 0.44 eV off against 0.38, though 70% of those measured at 0.2 eV or more had the right sign. The works were compared with those of 62 pairs, mostly from liquid drops on ceramics or glass and then raised by 28% (the median by which the solid metals' calculated surface energies exceed their liquids' measured surface tensions), and were 0.76 J/m² too high on average, most of all on nitrides, SiC and diamond, and their differences were worse than predicting none (1.04 against 0.54 J/m²). The dipole is unchecked. Where two metals' barriers were calculated to differ by 0.65 eV or more, the measured difference was typically a third of that, so a ranking of metals is the calculation's, and may not hold in real contacts. The 25 electron barriers that were calculated at 0.6 eV or less, with 1.5 eV or more for holes, were 0.5 eV too low on average. About a fifth of the library was added after this comparison: most of its magnets, ordered alloys and semimetals, every crystal of over 24 atoms, and those with Pr, Nd or a noble gas. Eleven electron barriers with those metals, seven of them Cr's, were then 0.77 eV off, or 0.43 without Cr on BN, which was 2.2 eV too low. Three more were stopped unfinished.", "properties": {"electron barrier": {"bar": "missed, with an error in a change of substrate of 0.63 eV, against a bar of 0.40 and 1.31 for predicting no change", "least_change_taken_as_resolved": "0.65 eV"}, "hole barrier": {"bar": "missed, with an error in a change of substrate of 0.80 eV, against a bar of 0.40 and 1.71 for predicting no change", "least_change_taken_as_resolved": "0.8 eV"}}, "failed": {"a barrier's change between two metals on one substrate": "an error of 0.44 eV, against a bar of 0.40 and 0.38 for predicting no change", "work of separation": "an error in a change of 1.04 J/m², against a bar of 0.45 and 0.54 for predicting no change"}}, "known_limit": "Against measurements of liquid metals on crystals with a gap, this method's works of separation did worse than predicting no change. They are those of ideal, clean faces, and can be many times the measured ones, above all on diamond, SiC and nitrides.", "no_result": "The band edges of bulk GeSb₄Te₇ couldn't be calculated, so no DFT was run on the interface. The electrons did not reach self-consistency.", "run_times": ["r²SCAN+rVV10 potentials and edges of a bulk crystal in our DFT code (12 atoms): 17 s on 16 vCPUs (AMD EPYC).", "HSE06 band edges of a bulk crystal in our DFT code (12 atoms): 36 s on 16 vCPUs (AMD EPYC).", "a step, with no result: 393 s on 16 vCPUs (AMD EPYC).", "structure search with the learned potential PET-MAD and D3 (60 atoms): 115 s on 16 vCPUs (AMD EPYC)."]}